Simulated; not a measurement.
{"formula": "Ce(NH3)3Cl3", "space_group": "P-1", "property": "band gap", "method": {"name": "HSE06, without phonons or spin–orbit coupling", "program": "dft", "known_error": "We have no test on such magnets, and in our tests on 44 magnetic insulators of 3d metals HSE06 missed the measured gap by 0.7 eV on average."}, "notes": ["Coordinates of k are in the reciprocal axes of the conventional cell.", "The remaining notes are on the crystal's structure and ground state.", "r²SCAN leaves the 4f electron of trivalent Ce at the Fermi level, which can make an insulator a metal. A partly filled 4f shell has several states in r²SCAN, and a calculation can end in one that is up to 0.1 eV per atom above the lowest.", "r²SCAN+rVV10 can choose the wrong magnetic order, or give one to a crystal that really has none."], "caution": "The crystal's structure or ground state is in some doubt; see the notes after the results.", "structure": {"cell": {"a": 5.901, "b": 7.237, "c": 9.955, "alpha": 85.68, "beta": 86.42, "gamma": 86.08}, "sites": [["Ce", "1a", 0, 0, 0], ["Ce", "1h", 0.5, 0.5, 0.5], ["N", "2i", 0.2057, 0.9922, 0.761], ["N", "2i", 0.1999, 0.6809, 0.0727], ["N", "2i", 0.2304, 0.2774, 0.4114], ["H", "2i", 0.0676, 0.2869, 0.4524], ["H", "2i", 0.1042, 0.0548, 0.6895], ["H", "2i", 0.0967, 0.605, 0.1383], ["H", "2i", 0.2192, 0.2945, 0.3091], ["H", "2i", 0.2403, 0.8577, 0.7379], ["H", "2i", 0.348, 0.6892, 0.1184], ["H", "2i", 0.285, 0.1413, 0.4289], ["H", "2i", 0.3565, 0.0539, 0.7514], ["H", "2i", 0.241, 0.6018, -0.0069], ["Cl", "2i", 0.261, 0.8111, 0.3978], ["Cl", "2i", 0.2451, 0.5073, 0.7384], ["Cl", "2i", 0.3249, 0.1994, 0.0877]], "relaxed_in": "r²SCAN+rVV10", "starting_structure": "a guess, made by putting other elements into another crystal's structure, and relaxing or resizing it with learned potentials"}, "values": {"band_gap_eV": 4.77, "gap_type": "direct", "valence_top_at": "zone-boundary point k = (0, 0.5, 0.5)", "conduction_bottom_at": "zone-boundary point k = (0, 0.5, 0.5)", "least_direct_gap_eV": 4.77}, "ground_state": {"method": "r²SCAN+rVV10", "program": "dft", "energy_above_hull_meV_per_atom": 8, "band_gap_eV": 1.13, "magnetic_order": "ferromagnetic", "kind_of_order_is_decided_in_this_method": false}, "notes_on_the_results": {"notes": ["Both edges belong to the majority spin.", "The valence bands are as high at the zone-boundary point k = (0, 0.5, 0), to within 0.01 eV.", "The remaining notes are on the crystal's structure and ground state.", "The crystal lies 8 meV per atom above another structure of this formula, one built by analogy with a form of InN₃H₉Cl₃, in space group P1.", "The magnetic order is undecided, since the lowest states are too close to rank with confidence."]}, "run_times": {"this_property": ["HSE06 single point with band energies (32 atoms, 18 k-points, bands at 6 k-points, spin-polarised): 9.0 min on 16 vCPUs (Intel Xeon)."]}}